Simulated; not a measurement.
{"title": "Diffusion of Au through Mo₂C, as an interstitial", "series": ["Au in conducting carbides, between the sites", "Guests in Mo₂C, between the sites"], "method": "Plane-wave PAW DFT in our DFT code, in a neutral periodic cell of the ideal crystal, of fixed size, at 0 K, with no zero-point energy or spin–orbit coupling. The learned potential PET-OMat-S 1.0 proposed starting structures, and gives none of the values. r²SCAN relaxed them with quicker settings: a 2×2×2 k-mesh, a smearing of 0.2 eV, coarser grids, larger cores for a host's late metals, and plane waves that fade out around 390 eV. r²SCAN's energies are single points at those structures, on a 6×6×5 mesh (interpolated from a coarser one) with that cutoff at 450 eV and a search for lower electronic and magnetic states, and are extrapolated from a smearing of 0.1 eV to none. PBEsol, RPBE and optB86b-vdW gave single points on the coarse mesh, with spin only where r²SCAN has moments and with those structures stretched to each one's own lattice, and take r²SCAN's correction for the mesh.", "search": "The potential found 18 forms and tried 75 paths between them. r²SCAN then made 24 relaxations, screened the saddles that could matter by single points, and made 19 climbing-image elastic bands, from bent starts. No saddle's vibrations were calculated. The search lets the guest push out a host atom that stays near, but adds no other defect to the ideal crystal. This is diffusion through the perfect lattice, while in a real film grain boundaries are often much faster.", "definitions": "The migration barrier is the highest saddle of the lowest path found on which the guest can travel without end, over the defect's lowest form. The highest saddle over the guest's own element is the solution energy plus the barrier. The guest comes from face-centred cubic Au. The host's formation energy takes its carbon from diamond. A relaxation volume is by how much the defect would swell the crystal at a fixed shape (which the bulk modulus also assumes), and directions are on the conventional cell's three axes.", "known_errors": "Interstitials' barriers in compounds haven't been checked against measurements. In tests, a final mesh 1.6 times as dense moved 9 barriers by 0.01 eV on average (0.4% of their size, and 0.03 eV at most), and 21 vacancies' formation energies by 0.03 eV on average (1.4% of their size, and 0.13 eV at most). Cells of twice the size moved 14 barriers by 0.09 eV on average (3.0% of their size, and 0.39 eV at most), and 12 vacancies' formation energies by 0.07 eV on average (2.3% of their size, and 0.29 eV at most). VASP in our DFT code's place moved 7 barriers by 0.01 eV on average (0.3% of their size, and 0.02 eV at most), and 4 vacancies' formation energies by 0.01 eV on average (0.3% of their size, and 0.02 eV at most). The search can miss a lower path or form. Of 53 routes that a test searched again, twice as hard and with other potentials, 4 ended with a saddle or a resting form over 0.1 eV lower, and 2 with one that much higher, by up to 23% of the barrier. ", "host": {"name": "Mo₂C", "structure": "anti-α-PbO₂ type", "space_group": "Pbcn (60)", "r²SCAN lattice constants, Å": [4.725, 6.052, 5.209], "r²SCAN bulk modulus, GPa": 308, "supercell": "144 sites, at least 12.05 Å from their images", "formation energy, eV per atom": {"r²SCAN": -0.17, "PBEsol": -0.2, "RPBE": -0.18, "optB86b-vdW": -0.19}, "r²SCAN mean Bader charges, e": {"Mo": 0.8, "C": -1.61}, "r²SCAN chemical potentials, in eV from the pure elements'": {"Mo-rich": {"Mo": 0.0, "C": -0.51}, "C-rich": {"Mo": -0.25, "C": 0.0}}}, "values": {"migration barrier, eV": {"r²SCAN": 0.92, "PBEsol": 0.7, "RPBE": 0.79, "optB86b-vdW": 0.68}, "solution energy, eV": {"r²SCAN": 6.67, "PBEsol": 6.89, "RPBE": 6.69, "optB86b-vdW": 6.67}, "highest saddle over the guest's own element, eV": {"r²SCAN": 7.58, "PBEsol": 7.58, "RPBE": 7.48, "optB86b-vdW": 7.35}, "directions": "That barrier is for travel along [0 0 1] or any equivalent.", "migration barrier within the (0 1 0) plane or any equivalent (an upper bound), eV": {"r²SCAN": 2.28, "PBEsol": 2.29, "RPBE": 2.21, "optB86b-vdW": 2.17}, "migration barrier in all three dimensions (an upper bound), eV": {"r²SCAN": 2.54, "PBEsol": 2.44, "RPBE": 2.39, "optB86b-vdW": 2.45}, "agreement": "r²SCAN, PBEsol, RPBE and optB86b-vdW put the migration barrier from 0.68 to 0.92 eV, a spread of 26% of r²SCAN's value."}, "rates": {"about": "Each is log₁₀ of a rate in s⁻¹, as ν exp(−E/kT) with that functional's energy. ν is 2.5 THz, the frequency in a sine-shaped well of the limiting hop's r²SCAN height, length and mass. That leaves out the entropy and the number of equivalent hops, which can add two or more decades, and an error of 0.1 eV is 0.75 decades at 400 °C.", "one interstitial's passages over the highest saddle": {"100 °C": {"r²SCAN": 0.0, "PBEsol": 3.0, "RPBE": 1.7, "optB86b-vdW": 3.2}, "400 °C": {"r²SCAN": 5.6, "PBEsol": 7.2, "RPBE": 6.5, "optB86b-vdW": 7.3}, "800 °C": {"r²SCAN": 8.1, "PBEsol": 9.1, "RPBE": 8.7, "optB86b-vdW": 9.2}}}, "the lowest form, in r²SCAN": {"form": "The guest lies off the sites, 1.05 Å from the nearest. Empty or shared sites: C (1.0 Å from the guest), Mo (1.7 Å from the guest), Mo (1.7 Å from the guest). An atom of Mo (2.4 Å from the guest) lies off the sites, 2.07 Å from an atom of C. An atom of Mo (2.4 Å from the guest) lies off the sites, 2.07 Å from an atom of C. An atom of C (3.2 Å from the guest) lies off the sites, 2.07 Å from an atom of Mo.", "guest's nearest atoms' distances, Å": {"Mo": [2.39, 2.39, 2.41, 2.79, 2.87, 2.89, 3.06, 3.08, 3.1]}, "guest's Bader charge, e": -1.12, "guest's Bader volume, Å³": 19.0, "guest's moment, μB": 0.0, "relaxation volume, Å³": 22.9, "atoms around the guest (x y z from it, Å)": "Mo 0.42 -0.38 2.32; Mo -0.06 1.99 -1.33; Mo 0.24 -2.04 -1.27; Mo -2.23 1.46 0.83; Mo -2.18 -1.69 0.79; Mo -2.20 -0.10 -1.88; Mo 2.56 1.44 0.84; Mo 2.47 -0.19 -1.83; Mo 2.49 -1.64 0.84; C 1.36 2.91 -0.08; C -3.23 -0.13 -0.08; Mo 0.12 2.82 1.63; C 1.39 1.46 2.58; C -1.12 -1.73 2.59; C 1.34 1.40 -2.73; C -1.09 -1.65 -2.77"}, "the highest saddle, in r²SCAN": {"on a hop in which": "the guest moves 1.69 Å", "guest's nearest atoms' distances, Å": {"Mo": [2.38, 2.38, 2.66, 2.67, 2.7, 2.7], "C": [2.71, 2.72, 2.85, 2.85, 2.87, 2.88]}, "guest's Bader charge, e": -0.61, "guest's Bader volume, Å³": 16.8, "guest's moment, μB": 0.0, "relaxation volume, Å³": 20.3, "atoms around the guest (x y z from it, Å)": "Mo 1.82 1.36 -0.71; Mo -1.81 -1.37 0.73; Mo -1.20 0.77 -2.24; Mo 1.23 -0.77 2.24; Mo -1.28 2.35 0.38; Mo 1.30 -2.34 -0.37; C -0.02 2.34 -1.36; C 0.04 -2.34 1.37; C -2.42 0.72 1.32; C -2.42 -0.76 -1.31; C 2.44 -0.72 -1.32; C 2.44 0.76 1.32; Mo -1.20 0.73 2.99; Mo 1.22 -0.73 -2.99; Mo -1.24 -2.29 -2.19; Mo 1.27 2.29 2.20"}, "path": {"about": "Energies here are r²SCAN's with the quicker settings, over form A, which is the lowest with the final ones. These hops can be repeated without end, and each round advances the guest by 2.6 Å along [0 0 1] on average.", "forms": {"A": {"energy, eV": 0.0, "form": "The guest lies off the sites, 1.05 Å from the nearest. Empty or shared sites: C (1.0 Å from the guest), Mo (1.7 Å from the guest), Mo (1.7 Å from the guest). An atom of Mo (2.4 Å from the guest) lies off the sites, 2.07 Å from an atom of C. An atom of Mo (2.4 Å from the guest) lies off the sites, 2.07 Å from an atom of C. An atom of C (3.2 Å from the guest) lies off the sites, 2.07 Å from an atom of Mo."}, "B": {"energy, eV": 0.14, "form": "The guest lies off the sites, 1.65 Å from the nearest. Empty or shared sites: Mo (1.6 Å from the guest), Mo (1.7 Å from the guest). An atom of Mo (2.4 Å from the guest) lies off the sites, 2.11 Å from an atom of C. An atom of Mo (2.4 Å from the guest) lies off the sites, 2.11 Å from an atom of C."}}, "hops": [{"from": "B", "to": "B", "in which": "the guest moves 1.69 Å", "top, eV": 0.9}, {"from": "B", "to": "B", "in which": "the guest moves 1.29 Å", "top, eV": 0.27}]}, "run_times": ["r²SCAN relaxation of the perfect supercell, in our DFT code (144 atoms): 133 s on 16 vCPUs (AMD EPYC).", "r²SCAN single points at the full cutoff, on the fine mesh with a search for lower electronic states, and on the coarse mesh, in our DFT code, 6 runs (144 to 145 atoms): 472 to 845 s each on 32 vCPUs (AMD EPYC, Intel Xeon).", "single points in PBEsol, RPBE, optB86b-vdW, in our DFT code, 2 runs (144 to 145 atoms): 395 to 1,601 s each on 8 vCPUs (AMD EPYC, AMD EPYC 9755).", "relaxations of a reference crystal or molecule in each functional, in our DFT code, 8 runs (1 to 12 atoms): 5 to 66 s each on 8 vCPUs (AMD EPYC, Intel Xeon).", "a search for forms and paths with the learned potential PET-OMat-S 1.0, which only proposes structures (145 atoms): 1,527 s on 8 vCPUs (AMD EPYC).", "a stretch of the search for the lowest path, which is many r²SCAN relaxations and elastic bands, in our DFT code, 8 runs (145 atoms): 1,258 to 3,397 s each on 16 vCPUs (AMD EPYC, Intel Xeon)."]}